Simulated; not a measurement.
{"series": "Thermal ALD from MoO2Cl2 and O2", "what_changes": "the film or its face", "about": "These values are gathered from the members' own records, and the series may have further members that aren't given here. A pair of members is compared in the methods that have both. The methods disagree on it if two put it in opposite orders, each by more than any stated margin, and it's otherwise too close to tell if one is within that margin. Signs are counted likewise. A percentage is null where the mean size is within the margin. Agreement between methods doesn't show that they're right.", "quantities": [{"quantity": "the width of the film's window of self-limited growth up to 400 °C, in K (25 for each temperature in it)", "methods_and_checks": ["Our own mean-field simulations of thermal ALD on one face of the film, every 25 °C from 50 to 650 °C, with rate constants from plane-wave DFT: rev-vdW-DF2's structures and vibrations, and each functional's single points. Doses are 10 Pa of the precursor for 2 s and 100 Pa of each co-reactant for 10 s. optB88-vdW is close kin to rev-vdW-DF2, and RPBE has no dispersion, which can give a molecule a false barrier to landing. The model has only the film's own surface and buries free carbon only where a quantity says so, so it can miss the decomposition that ends a real window. It assumes that by-products never return, so that an uphill cycle can run, that a dose of Si or B limits itself, and that just one layer of a compound film can react in a cycle, and mixes freely. It also assumes that H and a co-reactant's own species don't crowd the precursor's, though in DFT's layers they do. Many windows rest on that, so a note gives rev-vdW-DF2's value with shared crowding where it differs. Each cycle has its own list of steps, whose choice can change a carbon-bearing precursor's growth hundreds of times, and decide whether there is any. A full layer can jam, since a step's products need their whole size in it, which can give a false lack of growth. Growth can be very sensitive to those sizes: making one residue 7% smaller cut one cycle's a hundredfold, and giving fragments that differ only in H their own sizes, in place of one, moved some onsets by over 200 K, in several functionals alike. Growth counts as the film's where it's near its composition, the precursor doesn't go on depositing with its residues, and no one foreign solid stays favoured, with over one atom a nm² of its foreign elements on the face, through all the doses (in unlimited growth, the precursor's) of the last cycle, or of most of the last ones where they swing. One usually is after some dose, so a real film may be impure. Growth doesn't count as self-limited where a longer dose of the precursor, or of a co-reactant with Al or Zn, was found to raise the deposit steeply, to several layers. All four functionals put every checked deposition from a halide, a carbonyl or RuO4 too far uphill, by about half of its enthalpy's mean size, so a lack of growth, or etching, may be false even where they agree. This model missed our pass mark against published processes (70% of each outcome right, and temperatures within 50 K, better than guessing their median and 75% in order). So did an earlier version, whose cases guided its changes. It ran at its own doses, on flat faces, and is fitted to no case, but wasn't built blind to any. Growth counted, self-limited or not, at any temperature that the paper tried, unless one foreign solid stayed favoured. The figures are rev-vdW-DF2's. Its new cases are too few for a pass. Of 6 processes that grew the metal, it grew it in 3, but all of those are just old cases with one more dose. In 6 that grew an oxide or a nitride, it grew no metal, but nothing else either. For 7 precursors, its temperatures of decomposition were a mean 219 K from the published ones (42% of the absolute temperature; +162 K with its sign), or 120 K (23%; +40 K) if their carbon can become graphite, against 85 K for guessing their median. Many of the published ones are only upper bounds, and one is disputed. On the old cases, which are no test of the changes, it grew the metal in 19 of the 24 that did (RPBE in 4, and rev-vdW-DF2 in 2 if every adsorbate crowds every other), and wrongly in 3 of the 11 that didn't. It was off by 78 K (16%; +58 K) in 18 lowest reported temperatures of growth, against 47 K for guessing, and by 267 K (50%; +255 K) in 8 of decomposition, or 126 K (24%; +37 K) with graphite, against 86 K. Temperatures outside 50 to 650 °C count as those ends, and without graphite 9 of the 15 precursors didn't decompose below 650 °C. Most of the processes that grew the metal burn the ligands of Ru, Rh or Ir, and none confirms the model's growth from a chloride, or of a silicide or an aluminide. The model also missed our pass mark on published processes for Co, Cu, Ni, Pt, W and four nitrides, with no silicide or aluminide among them. They were listed beforehand, but the model was then changed after runs on closely related cycles, and a few weren't calculated. In rev-vdW-DF2 it grew the metal in 13 of 15 that did (7 if every adsorbate crowds every other, and 4 in RPBE), though two of those were only a Cu precursor's own decomposition. The count stayed at 13 until more of nitrogen's steps were added, which made it 14, but that came after these results had been seen, so the gain is no test. It grew the metal in just 2 of 12 more that had been set aside as poorer tests. It grew a conducting nitride in 2 of 10 that did, and only from 450 °C. Of 28 that gave an oxide, another nitride or nothing, it wrongly grew the conductor in 11 (4 with that crowding), and nothing in 14. With O₂ or O₃ as the only co-reactant, all 12 processes of Co, Cu, Ni and W really gave oxides, but it gave the metal in 7. It was off by a mean 122 K (23% of the absolute temperature; +89 K with its sign) in 11 lowest reported temperatures of growth, most of all on the nitrides, against 79 K for guessing their median. In 11 temperatures of decomposition, many only bounds and none on Cu or Ni, it was off by 264 K (51%; +264 K), or 135 K (26%; +84 K) with graphite, against 66 K. Those figures count as 650 °C the 2 that didn't grow below that, and the 7 that didn't decompose (1 with graphite)."], "members": [{"member": "Mo(110)", "note": "Near or below the simulated amounts of O*, DFT's layers rebuild the face or react, so their saturation is unsure, and a real face may go on reacting.", "rev-vdW-DF2": 0.0, "r²SCAN+rVV10": 0.0, "optB88-vdW": 0.0, "RPBE": 0.0}, {"member": "Mo(111)", "note": "MoO2 or MoO2Cl or MoO3 leaves as fast as its vapour pressure in the model allows at 625 to 650 °C in rev-vdW-DF2; 500 °C in r²SCAN+rVV10; 350 to 375 and 625 to 650 °C in RPBE. That rate is an upper bound, and the pressure can be several powers of ten off, so any etching, onset or end of growth there is unsure. Up to 400 °C the film is etched as MoO3 in only some functionals (350 to 400 °C in RPBE), so that may be their error. At 350 °C that gas's vapour pressure is about 1e-16 Pa in rev-vdW-DF2, 1e-20 Pa in r²SCAN+rVV10, 1e-17 Pa in optB88-vdW and 1e-5 Pa in RPBE. In rev-vdW-DF2 at 275 to 300 and 375 to 650 °C the cycles leave over 1.5 units of adsorbed oxide on each nm². Its crowding is from DFT's layers, which from 5 or 6 units a nm² are two storeys of linked oxide, so a real face may go on oxidising. Those curves are unsure among O*, and any oxyhalides keep their footprints. Near or below the simulated amounts of O*, DFT's layers rebuild the face or react, so their saturation is unsure, and a real face may go on reacting.", "rev-vdW-DF2": 0.0, "r²SCAN+rVV10": 0.0, "optB88-vdW": 0.0, "RPBE": 0.0}, {"member": "Mo(321)", "note": "In the model all sites are alike, and each fragment and top has the best place that was found, so on this face every site can act as the step's edge, and the terraces have no paths of their own. Near or below the simulated amounts of O*, DFT's layers rebuild the face or react, so their saturation is unsure, and a real face may go on reacting.", "rev-vdW-DF2": 0.0, "r²SCAN+rVV10": 0.0, "optB88-vdW": 0.0, "RPBE": 0.0}], "agreement": {"margin": 25.0, "all methods but RPBE": {"on_each_member's_sign": {"agree": 0, "disagree": 0, "too_close_to_tell": 3}, "on_each_pair's_order": {"agree": 0, "disagree": 0, "too_close_to_tell": 3}}, "all methods": {"on_each_member's_sign": {"agree": 0, "disagree": 0, "too_close_to_tell": 3}, "on_each_pair's_order": {"agree": 0, "disagree": 0, "too_close_to_tell": 3}}, "r²SCAN+rVV10 against rev-vdW-DF2": {"on_each_member's_sign": {"agree": 0, "disagree": 0, "too_close_to_tell": 3}, "on_each_pair's_order": {"agree": 0, "disagree": 0, "too_close_to_tell": 3}, "mean_difference": 0.0, "mean_absolute_difference_as_percent_of_the_mean_size": null, "mean_absolute_difference_in_changes_between_members_as_percent_of_their_mean_size": null}, "optB88-vdW against rev-vdW-DF2": {"on_each_member's_sign": {"agree": 0, "disagree": 0, "too_close_to_tell": 3}, "on_each_pair's_order": {"agree": 0, "disagree": 0, "too_close_to_tell": 3}, "mean_difference": 0.0, "mean_absolute_difference_as_percent_of_the_mean_size": null, "mean_absolute_difference_in_changes_between_members_as_percent_of_their_mean_size": null}, "RPBE against rev-vdW-DF2": {"on_each_member's_sign": {"agree": 0, "disagree": 0, "too_close_to_tell": 3}, "on_each_pair's_order": {"agree": 0, "disagree": 0, "too_close_to_tell": 3}, "mean_difference": 0.0, "mean_absolute_difference_as_percent_of_the_mean_size": null, "mean_absolute_difference_in_changes_between_members_as_percent_of_their_mean_size": null}}}]}